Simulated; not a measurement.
{"material": "R-3m GeSb₂Te₄(0001) on C2/m Lu₂Si₂O₇(010)", "family": "junctions of semiconductors and insulators", "design": {"substrate": "Lu2Si2O7", "film": "GeSb2Te4", "fit": 1}, "method": "One abrupt interface between two stoichiometric slabs in vacuum, at 0 K, with the film strained to the substrate. Indices are on the axes of each space group's standard setting. Each crystal was relaxed beforehand in r²SCAN+rVV10 in VASP. The learned potential PET-MAD ranked its faces and endings, and with D3 chose the arrangement, and but for magnetic metals and some other magnets set the film's thinning and inner displacements and each slab's far face, which DFT holds as they are. r²SCAN+rVV10 in our DFT code (PAW, 480 eV, dipole correction) relaxed up to 6 Å on each side of the interface, and the same atoms of each slab alone, for up to three pairs of endings. The values are those of the pair with the highest work of separation less the cost of its two cuts, which is the potential's less what the bare slabs gain in DFT. Band edges are those of the unstrained bulk crystals in HSE06, plus any spin–orbit shift, lined up by the atoms' potentials in each slab's middle, and followed to the interface along any field there. The spin–orbit shifts of GeSb₂Te₄ are HSE06's own, on that build. They're how far the whole zone's edges move, against the mean potential, when the coupling is turned on. The spin–orbit shifts of Lu₂Si₂O₇ are from r²SCAN in VASP.", "check_against_measurements": {"summary": "The valence offsets were compared with published measurements on 103 pairs, whatever face was measured, and the conduction offsets on 40, many of them derived from measured gaps. They were 0.91 and 0.93 eV off (root mean square). Half of the valence offsets were within 0.38 eV, but 19 missed by over 1 eV, and the worst by 3.9 eV. Sorted afterwards, those with a face that is said to be made neutral by a partly filled plane, or with a warning of a field, did no better than predicting no change, and those with a gap of over 6 eV were about 1.2 eV off. The work and the dipole are unchecked. About a fifth of the library was added after this comparison: most of its magnets, ordered alloys and semimetals, every crystal of over 24 atoms, and those with Pr, Nd or a noble gas.", "properties": {"valence offset": {"bar": "missed, with a mean error in a change of 0.92 eV, against a bar of 0.35 and 1.76 for predicting no change", "least_change_taken_as_resolved": "0.95 eV"}, "conduction offset": {"bar": "missed, with a mean error in a change of 0.70 eV, against a bar of 0.35 and 1.42 for predicting no change", "least_change_taken_as_resolved": "0.95 eV"}}}, "known_limit": "Where our DFT code holds a lanthanide's 4f shell in the core, it uses pslibrary's PAW files with an added f projector. That projector was set by agreement with VASP, so a repeat in VASP isn't wholly independent. Our DFT code often warns that a k-mesh, which is shifted off Γ, lacks the crystal's symmetry. For 107 bulk crystals with that warning, the HSE06 gaps were within 0.1 eV of VASP's. Its effect on the slabs is untested.", "warnings": ["The 4f electrons of Lu are held in the core, as for a trivalent atom, by pslibrary's PAW files with an added f projector that was set by agreement with VASP.", "GeSb₂Te₄ is a small ordered cell, which stands for a crystal whose mixed atoms are usually disordered. Its gap and band edges may differ from a random one's by a few tenths of an eV.", "Nothing tests how far the two crystals would react in time, or whether this interface could be grown. Other faces, endings or oxygen contents can give very different values."], "caution": "Some of these results are doubtful; see the notes after them.", "substrate": {"formula": "Lu2Si2O7", "space_group": "C2/m", "lattice_lengths_A": null, "face": "(010)", "cells_in_the_ending": 1, "outer_planes_before_relaxing": "Lu, O₂ at 0.3 Å, Si₂O₃ at 1.7 Å", "on_the_relaxed_bare_face": "each element's outermost atom lies at a depth of 0.0 Å for Lu, 0.0 Å for O and 1.4 Å for Si", "hse06_gap_eV": 6.72, "r2scan_rvv10_gap_without_spin_orbit_coupling_eV": 5.47, "spin_orbit_coupling_included": true, "bare_ionisation_energy_eV": 6.61, "bare_electron_affinity_eV": -0.11}, "film": {"formula": "GeSb2Te4", "space_group": "R-3m", "lattice_lengths_A": [4.26, 4.26, 41.25], "face": "(0001)", "cells_in_the_ending": 1, "outer_planes_before_relaxing": "Te, Sb at 1.7 Å", "on_the_relaxed_bare_face": "each element's outermost atom lies at a depth of 0.0 Å for Te, 1.7 Å for Sb and 5.4 Å for Ge", "note": "The lattice lengths are the unstrained crystal's, and the bare levels the strained film's.", "hse06_gap_eV": 0.12, "r2scan_rvv10_gap_without_spin_orbit_coupling_eV": 0.31, "spin_orbit_coupling_included": true, "bare_ionisation_energy_eV": 4.55, "bare_electron_affinity_eV": 4.42}, "fit": null, "values": {"valence_offset_eV": 2.3, "conduction_offset_eV": -4.3, "work_of_separation_J_per_m2": 0.44, "shortest_distance_across_A": 3.1, "interface_dipole_eV": 0.24, "alignment": "straddling (type I), with the lower conduction edge in GeSb₂Te₄ and the higher valence edge in GeSb₂Te₄"}, "standard_errors": {}, "definitions": {"valence_offset_eV": "The film's valence edge less the substrate's.", "conduction_offset_eV": "The film's conduction edge less the substrate's.", "work_of_separation_J_per_m2": "The energy to part the interface into two relaxed slabs, with the film still strained.", "shortest_distance_across_A": "The shortest distance between an atom of the substrate and one of the film.", "interface_dipole_eV": "How far joining raises the film's levels against the substrate's, from where a common vacuum level puts them."}, "search": ["the learned potential PET-MAD, with D3's dispersion, relaxed 32 placings, and has a work of separation of 0.50 J/m² for this one", "Lu₂Si₂O₇ ends, before relaxing and in one cell of its face, in Lu, O₂ at 0.3 Å, Si₂O₃ at 1.7 Å", "GeSb₂Te₄ ends, before relaxing and in one cell of its face, in Te, Sb at 1.7 Å"], "other_endings": [], "bonding": "shortest distance across 3.10 Å (Te–O, the film's atom first); contacts within 1.17 times their covalent radii and 0.7 Å of both atoms' shortest: Te–Lu 4.3 per nm² at 3.12–3.36 Å", "structure": {"cell_A": [[3.291, 6.552, 0.0], [-10.807, 6.552, 0.0], [0.0, 0.0, 61.44]], "symbols": "Lu O O Si Si O O O O O Lu Lu O O Si Si O O O O O Lu Lu O O Si Si O O O O O Lu Lu O O Si Si O O O O O Lu Lu O O Si Si O O O O O Lu Lu O O Si Si O O O O O Lu Lu O O Si Si O O O O O Lu Lu O O Si Si O O O O O Lu Lu O O Si Si O O O O O Lu Lu O O Si Si O O O O O Lu Lu O O Si Si O O O O O Lu Lu O O Si Si O O O O O Lu Lu O O Si Si O O O O O Lu Lu O O Si Si O O O O O Lu Lu O O Si Si O O O O O Lu Te Sb Te Ge Te Sb Te Te Sb Te Ge Te Sb Te Te Sb Te Ge Te Sb Te Te Sb Te Ge Te Sb Te Te Sb Te Ge Te Sb Te Te Sb Te Ge Te Sb Te Te Sb Te Ge Te Sb Te Te Sb Te Ge Te Sb Te Te Sb Te Ge Te Sb Te Te Sb Te Ge Te Sb Te Te Sb Te Ge Te Sb Te Te Sb Te Ge Te Sb Te", "substrate_atoms": 165, "positions_from_the_learned_potential_A": [[-2.12, 9.82, 6.69], [-5.29, 8.32, 6.69], [-6.92, 4.79, 6.69], [-7.71, 5.12, 8.05], [-4.5, 7.98, 8.05], [-3.76, 6.55, 8.08], [-5.69, 10.63, 8.21], [-3.23, 9.02, 8.22], [-6.79, 5.02, 9.42], [-5.42, 8.08, 9.42], [-5.4, 3.28, 9.9], [-6.11, 6.55, 10.81], [-6.11, 11.39, 11.23], [-2.82, 8.26, 11.23], [-3.73, 8.38, 12.56], [-5.19, 11.28, 12.56], [-4.46, 9.83, 12.56], [-4.94, 7.29, 12.56], [-7.27, 5.81, 12.56], [-2.81, 8.27, 13.9], [-6.12, 11.38, 13.9], [-6.11, 6.55, 14.24], [-6.81, 9.83, 15.24], [-5.41, 8.11, 15.59], [-6.8, 5.0, 15.59], [-7.73, 5.1, 16.93], [-4.49, 8.0, 16.93], [-3.76, 6.55, 16.93], [-5.65, 10.57, 16.93], [-3.28, 9.09, 16.93], [-6.8, 5.0, 18.27], [-5.41, 8.11, 18.27], [-6.81, 9.83, 18.61], [-6.11, 6.55, 19.61], [-6.12, 11.38, 19.96], [-2.81, 8.27, 19.96], [-3.73, 8.38, 21.3], [-5.19, 11.28, 21.3], [-4.46, 9.83, 21.3], [-4.94, 7.29, 21.3], [-7.27, 5.81, 21.3], [-2.82, 8.26, 22.63], [-6.11, 11.38, 22.63], [-6.11, 6.56, 23.05], [-6.81, 9.83, 24.01], [-5.43, 8.1, 24.43], [-6.82, 5.0, 24.39], [-7.7, 5.12, 25.79], [-4.52, 7.99, 25.8], [-3.8, 6.54, 25.73], [-5.68, 10.63, 25.69], [-3.24, 9.01, 25.65], [-6.83, 4.85, 27.1], [-5.31, 8.29, 27.16], [-6.81, 9.84, 27.28], [-6.82, 9.82, 6.69], [0.82, 1.76, 6.69], [-8.33, 11.34, 6.69], [1.69, 5.12, 8.05], [-9.2, 7.98, 8.05], [-8.46, 6.55, 8.08], [0.42, 4.08, 8.21], [-7.93, 9.02, 8.22], [-8.2, 11.57, 9.42], [0.69, 1.53, 9.42], [-6.81, 9.83, 9.9], [3.29, 6.55, 10.81], [-0.0, 4.84, 11.23], [-7.52, 8.26, 11.23], [-8.43, 8.38, 12.56], [0.92, 4.73, 12.56], [1.65, 3.28, 12.56], [-9.64, 7.29, 12.56], [2.13, 5.81, 12.56], [-7.51, 8.27, 13.9], [-0.01, 4.83, 13.9], [-0.0, 0.0, 14.24], [-0.7, 3.28, 15.24], [0.69, 1.55, 15.59], [-8.21, 11.55, 15.59], [1.67, 5.1, 16.93], [-9.19, 8.0, 16.93], [-8.46, 6.55, 16.93], [0.46, 4.02, 16.93], [-7.98, 9.09, 16.93], [-8.21, 11.55, 18.27], [0.69, 1.55, 18.27], [-0.7, 3.28, 18.61], [-0.0, 0.0, 19.61], [-0.01, 4.83, 19.96], [-7.51, 8.27, 19.96], [-8.43, 8.38, 21.3], [0.92, 4.73, 21.3], [-9.16, 9.83, 21.3], [-9.64, 7.29, 21.3], [2.13, 5.81, 21.3], [-7.51, 8.27, 22.63], [-0.0, 4.84, 22.63], [-7.52, 13.1, 23.05], [-0.69, 3.28, 23.97], [0.72, 1.55, 24.41], [-8.2, 11.54, 24.42], [1.69, 5.11, 25.79], [-9.2, 7.99, 25.8], [-8.45, 6.56, 25.75], [0.42, 4.08, 25.67], [-7.94, 9.04, 25.7], [-8.3, 11.4, 27.15], [0.74, 1.7, 27.12], [-0.73, 3.27, 27.21], [-0.71, 3.27, 6.69], [-0.59, 8.32, 6.69], [-2.22, 4.79, 6.69], [-3.01, 5.12, 8.05], [0.2, 7.98, 8.05], [0.94, 6.55, 8.08], [-4.28, 4.08, 8.21], [-1.82, 2.46, 8.22], [-2.09, 5.02, 9.42], [-0.72, 8.08, 9.42], [-0.7, 3.28, 9.9], [-1.41, 6.55, 10.81], [-4.7, 4.84, 11.23], [-1.41, 1.71, 11.23], [-2.33, 1.82, 12.56], [-3.78, 4.73, 12.56], [-3.05, 3.28, 12.56], [-0.24, 7.29, 12.56], [-2.57, 5.81, 12.56], [-1.4, 1.72, 13.9], [-4.71, 4.83, 13.9], [-1.41, 6.55, 14.24], [-5.4, 3.28, 15.24], [-0.71, 8.11, 15.59], [-2.1, 5.0, 15.59], [-3.03, 5.1, 16.93], [0.21, 8.0, 16.93], [0.94, 6.55, 16.93], [-4.24, 4.02, 16.93], [-1.87, 2.53, 16.93], [-2.1, 5.0, 18.27], [-0.71, 8.11, 18.27], [-5.4, 3.28, 18.61], [-1.41, 6.55, 19.61], [-4.71, 4.83, 19.96], [-1.4, 1.72, 19.96], [-2.33, 1.82, 21.3], [-3.78, 4.73, 21.3], [-3.05, 3.28, 21.3], [-0.24, 7.29, 21.3], [-2.57, 5.81, 21.3], [-1.4, 1.72, 22.62], [-4.71, 4.84, 22.62], [-1.41, 6.55, 23.04], [-2.14, 9.82, 23.96], [-0.71, 8.1, 24.38], [-2.1, 5.02, 24.4], [-3.03, 5.11, 25.76], [0.21, 7.98, 25.74], [0.97, 6.55, 25.69], [-4.28, 4.06, 25.61], [-1.83, 2.48, 25.62], [-2.24, 4.81, 27.11], [-0.59, 8.25, 27.1], [-5.37, 3.26, 27.19], [-1.92, 2.12, 54.75], [-1.03, 8.68, 53.04], [0.14, 6.55, 51.01], [-2.14, 2.22, 49.34], [-1.23, 8.79, 47.63], [-3.44, 4.43, 45.6], [-2.23, 2.26, 43.88], [-1.12, 8.74, 40.86], [0.09, 6.56, 39.14], [-2.13, 2.22, 37.11], [-1.2, 8.77, 35.41], [-3.54, 4.49, 33.68], [-2.18, 2.21, 31.73], [-1.46, 8.98, 30.11], [-5.52, 4.3, 54.75], [-4.64, 10.86, 53.04], [-3.47, 8.74, 51.01], [-5.75, 4.4, 49.34], [-4.83, 10.97, 47.63], [-7.04, 6.62, 45.6], [-5.83, 4.44, 43.88], [-4.73, 10.92, 40.86], [-3.51, 8.74, 39.14], [-5.73, 4.4, 37.11], [-4.81, 10.95, 35.41], [-7.12, 6.68, 33.78], [-5.87, 4.55, 31.75], [-5.1, 11.04, 29.9], [-2.07, 6.49, 54.75], [-4.48, 6.5, 53.04], [-3.31, 4.37, 51.01], [-2.3, 6.58, 49.34], [-4.68, 6.6, 47.63], [-3.6, 8.8, 45.6], [-2.38, 6.63, 43.88], [-4.57, 6.56, 40.86], [-3.35, 4.37, 39.14], [-2.28, 6.59, 37.11], [-4.65, 6.58, 35.41], [-3.63, 8.77, 33.75], [-2.58, 6.75, 31.75], [-4.89, 6.67, 29.96], [-9.12, 6.49, 54.75], [2.57, 6.5, 53.04], [-7.07, 10.92, 51.01], [-9.35, 6.58, 49.34], [2.37, 6.6, 47.63], [0.16, 2.25, 45.6], [-9.43, 6.63, 43.88], [2.48, 6.56, 40.86], [-7.11, 10.93, 39.14], [-9.33, 6.59, 37.11], [2.4, 6.58, 35.41], [0.13, 2.3, 33.68], [-9.54, 6.57, 31.62], [2.16, 6.73, 29.88], [-5.68, 8.67, 54.75], [-8.08, 8.68, 53.04], [-6.91, 6.55, 51.01], [-5.9, 8.77, 49.34], [-8.28, 8.79, 47.63], [-7.2, 10.98, 45.6], [-5.99, 8.81, 43.88], [-8.17, 8.74, 40.86], [-6.96, 6.56, 39.14], [-5.89, 8.77, 37.11], [-8.25, 8.77, 35.41], [-7.21, 11.01, 33.74], [-6.09, 8.87, 31.65], [-8.45, 8.85, 29.96], [1.53, 4.3, 54.75], [-0.88, 4.31, 53.04], [0.29, 2.19, 51.01], [1.3, 4.4, 49.34], [-1.07, 4.42, 47.63], [0.01, 6.62, 45.6], [1.22, 4.44, 43.88], [-0.97, 4.37, 40.86], [0.25, 2.19, 39.14], [1.32, 4.4, 37.11], [-1.05, 4.4, 35.41], [-0.03, 6.6, 33.73], [1.16, 4.52, 31.68], [-1.22, 4.46, 30.08]], "relaxed_positions_A": [[-2.12, 9.82, 6.69], [-5.29, 8.32, 6.69], [-6.92, 4.79, 6.69], [-7.71, 5.12, 8.05], [-4.5, 7.98, 8.05], [-3.76, 6.55, 8.08], [-5.69, 10.63, 8.21], [-3.23, 9.02, 8.22], [-6.79, 5.02, 9.42], [-5.42, 8.08, 9.42], [-5.4, 3.28, 9.9], [-6.11, 6.55, 10.81], [-6.11, 11.39, 11.23], [-2.82, 8.26, 11.23], [-3.73, 8.38, 12.56], [-5.19, 11.28, 12.56], [-4.46, 9.83, 12.56], [-4.94, 7.29, 12.56], [-7.27, 5.81, 12.56], [-2.81, 8.27, 13.9], [-6.12, 11.38, 13.9], [-6.11, 6.55, 14.24], [-6.81, 9.83, 15.24], [-5.41, 8.11, 15.59], [-6.8, 5.0, 15.59], [-7.73, 5.1, 16.93], [-4.49, 8.0, 16.93], [-3.76, 6.55, 16.93], [-5.65, 10.57, 16.93], [-3.28, 9.09, 16.93], [-6.8, 5.0, 18.27], [-5.41, 8.11, 18.27], [-6.81, 9.83, 18.61], [-6.11, 6.55, 19.61], [-6.12, 11.38, 19.96], [-2.81, 8.27, 19.96], [-3.73, 8.38, 21.3], [-5.19, 11.28, 21.3], [-4.46, 9.83, 21.3], [-4.94, 7.29, 21.3], [-7.27, 5.81, 21.3], [-2.81, 8.25, 22.63], [-6.12, 11.38, 22.63], [-6.11, 6.56, 23.0], [-6.81, 9.83, 23.96], [-5.44, 8.09, 24.41], [-6.8, 5.02, 24.37], [-7.7, 5.12, 25.74], [-4.51, 8.0, 25.76], [-3.78, 6.55, 25.76], [-5.68, 10.63, 25.64], [-3.24, 9.03, 25.61], [-6.84, 4.83, 27.08], [-5.31, 8.32, 27.13], [-6.81, 9.85, 27.18], [-6.82, 9.82, 6.69], [0.82, 1.76, 6.69], [-8.33, 11.34, 6.69], [1.69, 5.12, 8.05], [-9.2, 7.98, 8.05], [-8.46, 6.55, 8.08], [0.42, 4.08, 8.21], [-7.93, 9.02, 8.22], [-8.2, 11.57, 9.42], [0.69, 1.53, 9.42], [-6.81, 9.83, 9.9], [3.29, 6.55, 10.81], [-0.0, 4.84, 11.23], [-7.52, 8.26, 11.23], [-8.43, 8.38, 12.56], [0.92, 4.73, 12.56], [1.65, 3.28, 12.56], [-9.64, 7.29, 12.56], [2.13, 5.81, 12.56], [-7.51, 8.27, 13.9], [-0.01, 4.83, 13.9], [0.0, 0.0, 14.24], [-0.7, 3.28, 15.24], [0.69, 1.55, 15.59], [-8.21, 11.55, 15.59], [1.67, 5.1, 16.93], [-9.19, 8.0, 16.93], [-8.46, 6.55, 16.93], [0.46, 4.02, 16.93], [-7.98, 9.09, 16.93], [-8.21, 11.55, 18.27], [0.69, 1.55, 18.27], [-0.7, 3.28, 18.61], [0.0, 0.0, 19.61], [-0.01, 4.83, 19.96], [-7.51, 8.27, 19.96], [-8.43, 8.38, 21.3], [0.92, 4.73, 21.3], [-9.16, 9.83, 21.3], [-9.64, 7.29, 21.3], [2.13, 5.81, 21.3], [-7.5, 8.27, 22.63], [-0.01, 4.85, 22.63], [-7.52, 13.1, 23.01], [-0.69, 3.28, 23.92], [0.7, 1.54, 24.38], [-8.19, 11.55, 24.4], [1.69, 5.11, 25.75], [-9.21, 7.99, 25.75], [-8.45, 6.56, 25.78], [0.42, 4.07, 25.62], [-7.95, 9.04, 25.65], [-8.31, 11.38, 27.12], [0.75, 1.72, 27.1], [-0.74, 3.26, 27.12], [-0.71, 3.27, 6.69], [-0.59, 8.32, 6.69], [-2.22, 4.79, 6.69], [-3.01, 5.12, 8.05], [0.2, 7.98, 8.05], [0.94, 6.55, 8.08], [-4.28, 4.08, 8.21], [-1.82, 2.46, 8.22], [-2.09, 5.02, 9.42], [-0.72, 8.08, 9.42], [-0.7, 3.28, 9.9], [-1.41, 6.55, 10.81], [-4.7, 4.84, 11.23], [-1.41, 1.71, 11.23], [-2.33, 1.82, 12.56], [-3.78, 4.73, 12.56], [-3.05, 3.28, 12.56], [-0.24, 7.29, 12.56], [-2.57, 5.81, 12.56], [-1.4, 1.72, 13.9], [-4.71, 4.83, 13.9], [-1.41, 6.55, 14.24], [-5.4, 3.28, 15.24], [-0.71, 8.11, 15.59], [-2.1, 5.0, 15.59], [-3.03, 5.1, 16.93], [0.21, 8.0, 16.93], [0.94, 6.55, 16.93], [-4.24, 4.02, 16.93], [-1.87, 2.53, 16.93], [-2.1, 5.0, 18.27], [-0.71, 8.11, 18.27], [-5.4, 3.28, 18.61], [-1.41, 6.55, 19.61], [-4.71, 4.83, 19.96], [-1.4, 1.72, 19.96], [-2.33, 1.82, 21.3], [-3.78, 4.73, 21.3], [-3.05, 3.28, 21.3], [-0.24, 7.29, 21.3], [-2.57, 5.81, 21.3], [-1.39, 1.71, 22.62], [-4.72, 4.84, 22.62], [-1.41, 6.55, 23.0], [-2.13, 9.83, 23.91], [-0.73, 8.09, 24.36], [-2.08, 5.03, 24.38], [-3.03, 5.12, 25.72], [0.2, 7.99, 25.7], [0.95, 6.55, 25.71], [-4.28, 4.08, 25.55], [-1.82, 2.47, 25.56], [-2.24, 4.78, 27.08], [-0.59, 8.3, 27.06], [-5.37, 3.28, 27.11], [-1.94, 2.09, 54.68], [-1.05, 8.64, 52.96], [0.12, 6.52, 50.93], [-2.16, 2.18, 49.26], [-1.25, 8.75, 47.55], [-3.46, 4.4, 45.52], [-2.24, 2.23, 43.81], [-1.14, 8.7, 40.78], [0.08, 6.52, 39.07], [-2.15, 2.18, 37.04], [-1.22, 8.73, 35.33], [-3.54, 4.46, 33.6], [-2.17, 2.17, 31.62], [-1.45, 8.95, 30.03], [-5.54, 4.27, 54.68], [-4.65, 10.83, 52.96], [-3.48, 8.7, 50.93], [-5.76, 4.36, 49.26], [-4.85, 10.93, 47.55], [-7.06, 6.58, 45.52], [-5.85, 4.41, 43.81], [-4.74, 10.89, 40.78], [-3.53, 8.71, 39.07], [-5.75, 4.37, 37.04], [-4.82, 10.92, 35.33], [-7.14, 6.66, 33.67], [-5.84, 4.53, 31.63], [-5.07, 11.05, 29.79], [-2.09, 6.45, 54.68], [-4.5, 6.46, 52.96], [-3.33, 4.33, 50.93], [-2.32, 6.55, 49.26], [-4.69, 6.57, 47.55], [-3.61, 8.76, 45.52], [-2.4, 6.59, 43.81], [-4.59, 6.52, 40.78], [-3.37, 4.34, 39.07], [-2.3, 6.55, 37.04], [-4.67, 6.55, 35.33], [-3.64, 8.76, 33.66], [-2.62, 6.74, 31.71], [-4.86, 6.67, 29.82], [-9.14, 6.45, 54.68], [2.55, 6.46, 52.96], [-7.09, 10.89, 50.93], [-9.37, 6.55, 49.26], [2.36, 6.57, 47.55], [0.15, 2.21, 45.52], [-9.45, 6.59, 43.81], [2.46, 6.52, 40.78], [-7.13, 10.89, 39.07], [-9.35, 6.55, 37.04], [2.38, 6.55, 35.33], [0.12, 2.27, 33.61], [-9.55, 6.53, 31.52], [2.16, 6.69, 29.76], [-5.69, 8.64, 54.68], [-8.1, 8.64, 52.96], [-6.93, 6.52, 50.93], [-5.92, 8.73, 49.26], [-8.29, 8.75, 47.55], [-7.21, 10.95, 45.52], [-6.0, 8.78, 43.81], [-8.19, 8.7, 40.78], [-6.97, 6.52, 39.07], [-5.9, 8.74, 37.04], [-8.27, 8.73, 35.33], [-7.22, 10.96, 33.64], [-6.11, 8.86, 31.53], [-8.47, 8.82, 29.86], [1.51, 4.27, 54.68], [-0.89, 4.28, 52.96], [0.28, 2.15, 50.93], [1.29, 4.36, 49.26], [-1.09, 4.38, 47.55], [-0.01, 6.58, 45.52], [1.2, 4.41, 43.81], [-0.99, 4.34, 40.78], [0.23, 2.15, 39.07], [1.3, 4.37, 37.04], [-1.06, 4.36, 35.33], [-0.04, 6.56, 33.65], [1.14, 4.49, 31.59], [-1.25, 4.45, 30.0]], "largest_force_eV_per_A": 0.056}, "notes_on_the_results": {"warnings": ["Spin–orbit coupling may close or invert GeSb₂Te₄'s gap, so its edges may be out by a few tenths of an eV.", "The comparison with measurements had no search of the whole zone, and took every spin–orbit shift from r²SCAN, so it doesn't test how the edges of GeSb₂Te₄ are found here."], "why_null": "Values of lattice_lengths_A and fit that aren't known to be sound are left out."}, "run_times": ["structure search with the learned potential PET-MAD and D3 (249 atoms): 590 s on 16 vCPUs (AMD EPYC).", "r²SCAN+rVV10 potentials and edges of a bulk crystal in our DFT code (11 atoms): 4 s on 16 vCPUs (AMD EPYC).", "HSE06 band edges of a bulk crystal in our DFT code (11 atoms): 17 s on 16 vCPUs (AMD EPYC).", "r²SCAN+rVV10 potentials and edges of a bulk crystal in our DFT code (7 atoms): 18 s on 16 vCPUs (Intel Xeon).", "HSE06 band edges of a bulk crystal in our DFT code (7 atoms): 31 s on 16 vCPUs (AMD EPYC).", "r²SCAN+rVV10 relaxation of a slab in our DFT code, 4 runs (165 to 249 atoms): 434 to 13,169 s each on 16 vCPUs (AMD EPYC, Intel Xeon).", "r²SCAN+rVV10 single point of a slab in our DFT code (249 atoms): 1,368 s on 60 vCPUs (Intel Xeon).", "r²SCAN+rVV10 single point of a slab in our DFT code (165 atoms): 472 s on 16 vCPUs (Intel Xeon).", "r²SCAN+rVV10 relaxation of a slab in our DFT code (84 atoms): 256 s on 16 vCPUs (Intel Xeon).", "r²SCAN+rVV10 single point of a slab in our DFT code (84 atoms): 136 s on 16 vCPUs (Intel Xeon).", "HSE06 band edges of Lu₂Si₂O₇, at listed points and over the zone, in our DFT code (11 atoms): 11 s on 16 vCPUs (Intel Xeon).", "HSE06 band edges of GeSb₂Te₄, at listed points and over the zone, in our DFT code (7 atoms): 35 s on 16 vCPUs (Intel Xeon).", "HSE06 band edges of GeSb₂Te₄ over the zone, without and with spin–orbit coupling, each started from r²SCAN, in our DFT code (7 atoms): 131 s on 16 vCPUs (Intel Xeon)."]}